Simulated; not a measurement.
{"material": "Pmn2₁ Cu₂CdGeS₄(010) on Pmn2₁ Cu₂CdSiSe₄(010)", "family": "junctions of semiconductors and insulators", "design": {"substrate": "Cu2CdSiSe4", "film": "Cu2CdGeS4", "fit": 1}, "method": "One abrupt interface between two stoichiometric slabs in vacuum, at 0 K, with the film strained to the substrate. Indices are on the axes of each space group's standard setting. Each crystal was relaxed beforehand in r²SCAN+rVV10 in VASP. The learned potential PET-MAD ranked its faces and endings, and with D3 chose the arrangement, and but for magnetic metals and some other magnets set the film's thinning and inner displacements and each slab's far face, which DFT holds as they are. r²SCAN+rVV10 in our DFT code (PAW, 480 eV, dipole correction) relaxed up to 6 Å on each side of the interface, and the same atoms of each slab alone, for up to three pairs of endings. The values are those of the pair with the highest work of separation less the cost of its two cuts, which is the potential's less what the bare slabs gain in DFT. Band edges are those of the unstrained bulk crystals in HSE06, plus any spin–orbit shift from r²SCAN in VASP, lined up by the atoms' potentials in each slab's middle, and followed to the interface along any field there.", "check_against_measurements": {"summary": "The valence offsets were compared with published measurements on 103 pairs, whatever face was measured, and the conduction offsets on 40, many of them derived from measured gaps. They were 0.91 and 0.93 eV off (root mean square). Half of the valence offsets were within 0.38 eV, but 19 missed by over 1 eV, and the worst by 3.9 eV. Sorted afterwards, those with a face that is said to be made neutral by a partly filled plane, or with a warning of a field, did no better than predicting no change, and those with a gap of over 6 eV were about 1.2 eV off. The work and the dipole are unchecked. About a fifth of the library was added after this comparison: most of its magnets, ordered alloys and semimetals, every crystal of over 24 atoms, and those with Pr, Nd or a noble gas.", "properties": {"valence offset": {"bar": "missed, with a mean error in a change of 0.92 eV, against a bar of 0.35 and 1.76 for predicting no change", "least_change_taken_as_resolved": "0.95 eV"}, "conduction offset": {"bar": "missed, with a mean error in a change of 0.70 eV, against a bar of 0.35 and 1.42 for predicting no change", "least_change_taken_as_resolved": "0.95 eV"}}}, "warnings": ["Nothing tests how far the two crystals would react in time, or whether this interface could be grown. Other faces, endings or oxygen contents can give very different values."], "substrate": {"formula": "Cu2CdSiSe4", "space_group": "Pmn2_1", "lattice_lengths_A": [7.989, 6.775, 6.556], "face": "(010)", "cells_in_the_ending": 1, "outer_planes_before_relaxing": "Cu₂Se₂, SiSe at 1.0 Å, CdSe at 1.3 Å", "on_the_relaxed_bare_face": "each element's outermost atom lies at a depth of 0.0 Å for Se, 0.8 Å for Cu, 1.2 Å for Si and 1.3 Å for Cd", "hse06_gap_eV": 1.57, "r2scan_rvv10_gap_without_spin_orbit_coupling_eV": 0.8, "spin_orbit_coupling_included": true, "bare_ionisation_energy_eV": 5.58, "bare_electron_affinity_eV": 4.01}, "film": {"formula": "Cu2CdGeS4", "space_group": "Pmn2_1", "lattice_lengths_A": [7.665, 6.509, 6.278], "face": "(010)", "cells_in_the_ending": 1, "outer_planes_before_relaxing": "Cu₂S₂, GeS at 1.0 Å, CdS at 1.2 Å", "on_the_relaxed_bare_face": "each element's outermost atom lies at a depth of 0.0 Å for S, 0.6 Å for Cu, 1.0 Å for Ge and 1.1 Å for Cd", "note": "The lattice lengths are the unstrained crystal's, and the bare levels the strained film's.", "hse06_gap_eV": 1.7, "r2scan_rvv10_gap_without_spin_orbit_coupling_eV": 0.82, "spin_orbit_coupling_included": true, "bare_ionisation_energy_eV": 5.81, "bare_electron_affinity_eV": 4.11}, "fit": "1 cell of Cu₂CdGeS₄(010) on 1 of Cu₂CdSiSe₄(010), with [001] along [001], in 52.4 Å² and 128 atoms; the film is strained by +4.4% and +4.2% in the plane and −3.8% along its normal", "values": {"valence_offset_eV": -0.19, "conduction_offset_eV": -0.06, "work_of_separation_J_per_m2": 0.7, "shortest_distance_across_A": 2.27, "interface_dipole_eV": 0.04, "alignment": "between types I and II, as the two conduction edges are nearly level"}, "standard_errors": {}, "definitions": {"valence_offset_eV": "The film's valence edge less the substrate's.", "conduction_offset_eV": "The film's conduction edge less the substrate's.", "work_of_separation_J_per_m2": "The energy to part the interface into two relaxed slabs, with the film still strained.", "shortest_distance_across_A": "The shortest distance between an atom of the substrate and one of the film.", "interface_dipole_eV": "How far joining raises the film's levels against the substrate's, from where a common vacuum level puts them."}, "search": ["the learned potential PET-MAD, with D3's dispersion, relaxed 32 placings, and has a work of separation of 0.71 J/m² for this one", "Cu₂CdSiSe₄ ends, before relaxing and in one cell of its face, in Cu₂Se₂, SiSe at 1.0 Å, CdSe at 1.3 Å", "Cu₂CdGeS₄ ends, before relaxing and in one cell of its face, in Cu₂S₂, GeS at 1.0 Å, CdS at 1.2 Å"], "other_endings": [], "bonding": "shortest distance across 2.27 Å (S–Cu, the film's atom first); contacts within 1.17 times their covalent radii and 0.7 Å of both atoms' shortest: S–Cu 3.8 per nm² at 2.27 Å, Cu–Se 3.8 per nm² at 2.48 Å", "structure": {"cell_A": [[6.556, 0.0, 0.0], [0.0, 7.989, 0.0], [0.0, 0.0, 64.0]], "symbols": "Se Se Cu Cu Se Si Cd Se Se Cd Si Se Cu Cu Se Se Se Se Cu Cu Se Si Cd Se Se Cd Si Se Cu Cu Se Se Se Se Cu Cu Se Si Cd Se Se Cd Si Se Cu Cu Se Se Se Se Cu Cu Se Si Cd Se Se Cd Si Se Cu Cu Se Se S S Cu Cu S Ge Cd S S Cd Ge S Cu Cu S S S S Cu Cu S Ge Cd S S Cd Ge S Cu Cu S S S S Cu Cu S Ge Cd S S Cd Ge S Cu Cu S S S S Cu Cu S Ge Cd S S Cd Ge S Cu Cu S S", "substrate_atoms": 64, "positions_from_the_learned_potential_A": [[5.72, 2.19, 7.0], [5.72, 5.81, 7.0], [3.56, 2.04, 7.84], [3.55, 5.95, 7.84], [2.25, 3.99, 7.83], [6.5, 4.0, 8.15], [6.41, 0.01, 8.34], [2.56, 7.99, 8.44], [5.91, 4.0, 10.39], [3.24, 3.99, 10.33], [3.23, 0.0, 10.62], [5.52, 0.0, 10.82], [0.0, 2.01, 11.57], [0.0, 5.98, 11.57], [2.39, 1.82, 11.7], [2.39, 6.17, 11.7], [5.67, 2.17, 13.83], [5.67, 5.81, 13.83], [3.28, 1.99, 13.96], [3.28, 6.0, 13.96], [2.24, 3.99, 14.75], [6.5, 3.99, 14.95], [6.53, 0.0, 15.12], [2.63, 0.0, 15.14], [5.9, 3.99, 17.16], [3.25, 3.99, 17.18], [3.23, 0.0, 17.36], [5.52, 0.0, 17.56], [0.0, 2.01, 18.35], [0.0, 5.98, 18.35], [2.39, 1.82, 18.48], [2.39, 6.17, 18.48], [5.67, 2.17, 20.6], [5.67, 5.81, 20.6], [3.28, 1.99, 20.73], [3.28, 6.0, 20.73], [2.24, 3.99, 21.52], [6.5, 3.99, 21.72], [6.53, 0.0, 21.89], [2.63, 0.0, 21.92], [5.9, 3.99, 23.94], [3.25, 3.99, 23.96], [3.23, 0.0, 24.13], [5.52, 0.0, 24.33], [0.0, 2.01, 25.12], [0.0, 5.98, 25.12], [2.39, 1.82, 25.25], [2.39, 6.17, 25.25], [5.67, 2.17, 27.38], [5.67, 5.81, 27.38], [3.28, 1.97, 27.51], [3.28, 6.01, 27.51], [2.23, 3.99, 28.25], [6.51, 3.99, 28.49], [6.51, 7.99, 28.68], [2.6, 7.99, 28.67], [5.89, 4.0, 30.7], [3.24, 3.99, 30.68], [3.21, 7.99, 30.88], [5.5, 7.99, 31.09], [6.5, 2.01, 31.96], [6.5, 5.97, 31.97], [2.37, 1.83, 31.97], [2.37, 6.16, 31.96], [2.41, 6.16, 57.0], [2.41, 1.82, 57.0], [0.26, 6.08, 56.39], [0.26, 1.9, 56.4], [5.6, 7.98, 56.32], [3.29, 7.98, 56.04], [3.34, 3.99, 55.93], [5.96, 3.99, 55.97], [2.72, 7.99, 53.85], [0.12, 7.98, 53.92], [0.04, 3.99, 53.8], [2.31, 3.99, 53.56], [3.34, 5.97, 52.89], [3.34, 2.01, 52.89], [5.66, 5.81, 52.82], [5.67, 2.17, 52.82], [2.39, 6.16, 50.78], [2.39, 1.82, 50.78], [0.05, 6.0, 50.7], [0.06, 1.98, 50.7], [5.58, 7.99, 50.0], [3.3, 7.98, 49.78], [3.36, 3.99, 49.68], [5.96, 3.99, 49.72], [2.68, 7.98, 47.62], [0.08, 7.98, 47.66], [0.02, 3.99, 47.56], [2.3, 3.99, 47.33], [3.34, 5.98, 46.64], [3.33, 2.0, 46.64], [5.66, 5.81, 46.56], [5.67, 2.17, 46.56], [2.39, 6.16, 44.52], [2.39, 1.82, 44.52], [0.05, 6.0, 44.44], [0.06, 1.98, 44.44], [5.58, 7.99, 43.74], [3.3, 7.98, 43.52], [3.36, 3.99, 43.42], [5.96, 3.99, 43.45], [2.68, 7.98, 41.36], [0.08, 7.98, 41.4], [0.02, 3.99, 41.3], [2.3, 3.99, 41.07], [3.34, 5.98, 40.37], [3.33, 2.0, 40.38], [5.66, 5.81, 40.29], [5.67, 2.17, 40.29], [2.4, 6.16, 38.25], [2.4, 1.82, 38.25], [0.07, 6.02, 38.19], [0.07, 1.97, 38.19], [5.6, 7.99, 37.49], [3.32, 7.99, 37.27], [3.39, 3.99, 37.19], [5.99, 3.99, 37.23], [2.71, 7.99, 35.1], [0.11, 0.0, 35.16], [0.05, 3.99, 35.07], [2.32, 3.99, 34.84], [3.38, 5.96, 34.22], [3.38, 2.03, 34.23], [5.68, 5.81, 34.08], [5.68, 2.17, 34.07]], "relaxed_positions_A": [[5.72, 2.19, 7.0], [5.72, 5.81, 7.0], [3.56, 2.04, 7.84], [3.55, 5.95, 7.84], [2.25, 3.99, 7.83], [6.5, 4.0, 8.15], [6.41, 0.01, 8.34], [2.56, 7.99, 8.44], [5.91, 4.0, 10.39], [3.24, 3.99, 10.33], [3.23, 0.0, 10.62], [5.52, 0.0, 10.82], [0.0, 2.01, 11.57], [0.0, 5.98, 11.57], [2.39, 1.82, 11.7], [2.39, 6.17, 11.7], [5.67, 2.17, 13.83], [5.67, 5.81, 13.83], [3.28, 1.99, 13.96], [3.28, 6.0, 13.96], [2.24, 3.99, 14.75], [6.5, 3.99, 14.95], [6.53, 0.0, 15.12], [2.63, 0.0, 15.14], [5.9, 3.99, 17.16], [3.25, 3.99, 17.18], [3.23, 0.0, 17.36], [5.52, 0.0, 17.56], [0.0, 2.01, 18.35], [0.0, 5.98, 18.35], [2.39, 1.82, 18.48], [2.39, 6.17, 18.48], [5.67, 2.17, 20.6], [5.67, 5.81, 20.6], [3.28, 1.99, 20.73], [3.28, 6.0, 20.73], [2.24, 3.99, 21.52], [6.5, 3.99, 21.72], [6.53, 0.0, 21.89], [2.63, 0.0, 21.92], [5.9, 3.99, 23.94], [3.25, 3.99, 23.96], [3.23, 0.0, 24.13], [5.52, 0.0, 24.33], [0.0, 2.01, 25.12], [0.0, 5.98, 25.12], [2.39, 1.82, 25.25], [2.39, 6.17, 25.25], [5.67, 2.17, 27.38], [5.67, 5.81, 27.38], [3.28, 1.98, 27.5], [3.28, 6.01, 27.5], [2.24, 3.99, 28.26], [6.5, 3.99, 28.5], [6.52, 7.99, 28.66], [2.61, 7.99, 28.66], [5.89, 3.99, 30.71], [3.25, 3.99, 30.68], [3.21, 7.99, 30.88], [5.51, 7.99, 31.09], [6.5, 2.01, 31.96], [6.5, 5.98, 31.96], [2.37, 1.83, 31.97], [2.37, 6.16, 31.97], [2.42, 6.16, 57.03], [2.42, 1.82, 57.03], [0.27, 6.08, 56.43], [0.27, 1.9, 56.43], [5.61, 7.98, 56.36], [3.3, 7.99, 56.07], [3.35, 3.99, 55.97], [5.98, 3.99, 56.01], [2.73, 7.99, 53.88], [0.13, 7.99, 53.95], [0.05, 3.99, 53.83], [2.32, 3.99, 53.59], [3.35, 5.97, 52.92], [3.35, 2.01, 52.92], [5.68, 5.82, 52.85], [5.68, 2.17, 52.85], [2.4, 6.16, 50.82], [2.4, 1.82, 50.82], [0.07, 6.0, 50.73], [0.07, 1.98, 50.74], [5.59, 7.99, 50.04], [3.31, 7.99, 49.82], [3.37, 3.99, 49.71], [5.97, 3.99, 49.75], [2.69, 7.99, 47.66], [0.09, 7.99, 47.69], [0.03, 3.99, 47.59], [2.31, 3.99, 47.37], [3.35, 5.98, 46.67], [3.34, 2.0, 46.67], [5.68, 5.82, 46.59], [5.68, 2.17, 46.59], [2.4, 6.16, 44.55], [2.4, 1.82, 44.55], [0.07, 6.0, 44.47], [0.07, 1.98, 44.47], [5.59, 7.99, 43.77], [3.31, 7.99, 43.56], [3.37, 3.99, 43.45], [5.97, 3.99, 43.49], [2.69, 7.99, 41.39], [0.09, 7.99, 41.43], [0.03, 3.99, 41.33], [2.31, 3.99, 41.1], [3.35, 5.98, 40.41], [3.34, 2.0, 40.41], [5.68, 5.82, 40.33], [5.68, 2.17, 40.33], [2.41, 6.16, 38.28], [2.41, 1.82, 38.28], [0.08, 6.03, 38.21], [0.08, 1.96, 38.21], [5.6, 7.99, 37.49], [3.32, 7.99, 37.28], [3.39, 3.99, 37.2], [5.98, 3.99, 37.25], [2.7, 7.99, 35.12], [0.11, -0.0, 35.14], [0.04, 3.99, 35.08], [2.33, 3.99, 34.86], [3.39, 5.96, 34.22], [3.39, 2.03, 34.22], [5.68, 5.81, 34.08], [5.68, 2.18, 34.08]], "largest_force_eV_per_A": 0.034}, "run_times": ["structure search with the learned potential PET-MAD and D3 (128 atoms): 252 s on 16 vCPUs (AMD EPYC).", "r²SCAN+rVV10 potentials and edges of a bulk crystal in our DFT code, 2 runs (16 atoms): 9 to 12 s each on 16 vCPUs (AMD EPYC).", "HSE06 band edges of a bulk crystal in our DFT code, 2 runs (16 atoms): 14 to 16 s each on 16 vCPUs (AMD EPYC).", "r²SCAN+rVV10 relaxation of a slab in our DFT code, 3 runs (64 to 128 atoms): 234 to 386 s each on 16 vCPUs (Intel Xeon).", "r²SCAN+rVV10 single point of a slab in our DFT code, 3 runs (64 to 128 atoms): 103 to 307 s each on 16 vCPUs (Intel Xeon)."]}